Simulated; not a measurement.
{"formula": "LaCmV2O8", "space_group": "I-4m2", "property": "magnetic ground state among collinear orders", "method": {"name": "r²SCAN", "program": "dft", "known_error": "On compounds of Ce, Yb and the actinides in our tests, it told rightly whether a magnet has a net moment or is an antiferromagnet in 29 of 41, and gave moments to 30 of 43 that have no magnetic order."}, "notes": ["The moments are spins alone, and a site's is that within a sphere whose radius is about 0.4 of its atom's shortest bond.", "The values with spin–orbit coupling rest on a further run, with no atom moved and the spins started along c. All the others leave it out.", "Nearly all the compounds of Cm from which the hull is built are copies of like elements' compounds, so a missing competing phase is likelier than usual.", "The gap in r²SCAN is typically 20 to 30% too narrow, by our tests.", "With spin–orbit coupling a gap in r²SCAN is usually too narrow, so it needn't be nearer the real one than the gap without."], "caution": "Some of these results are doubtful; see the notes after them.", "structure": {"cell": {"a": 7.382, "c": 6.481}, "sites": [["La", "2a", 0, 0, 0], ["Cm", "2c", 0, 0.5, 0.25], ["V", "2b", 0, 0, 0.5], ["V", "2d", 0, 0.5, 0.75], ["O", "8i", 0.1811, 0, 0.6652], ["O", "8i", 0.323, 0, 0.08]], "relaxed_in": "r²SCAN", "starting_structure": "a guess, made by putting other elements into another crystal's structure, with its cell estimated from like compounds, by learned potentials and a fit to DFT's volumes"}, "values": {"magnetic_order": "ferromagnetic", "kind_of_order_is_decided_in_this_method": false, "net_moment_μB_per_formula_unit": 7.0, "magnetisation_T": 0.46, "site_moments_μB": {"Cm": 6.48}, "with_spin_orbit": {"sizes_of_spin_moments_μB": {"Cm": 6.3}, "net_spin_moment_μB_per_formula_unit": 6.83}, "without_it_on_the_same_k_points": {"sizes_of_spin_moments_μB": {"Cm": 6.48}, "net_spin_moment_μB_per_formula_unit": 7.0}, "list_of_orders": [{"order": "spins opposed in half of the Cm–Cm pairs at 6.14 Å, all at 6.48 Å and all at 7.38 Å", "energy_meV_per_magnetic_atom": -0.4}, {"order": "spins opposed in half of the Cm–Cm pairs at 6.14 Å, none at 6.48 Å and all at 7.38 Å", "energy_meV_per_magnetic_atom": -0.3}, {"order": "spins opposed in half of the Cm–Cm pairs at 6.14 Å, all at 6.48 Å and half at 7.38 Å", "energy_meV_per_magnetic_atom": -0.2}, {"order": "parallel spins", "energy_meV_per_magnetic_atom": 0}, {"order": "spins opposed in all of the Cm–Cm pairs at 6.14 Å, none at 6.48 Å and none at 7.38 Å", "energy_meV_per_magnetic_atom": 0.0}]}, "ground_state": {"method": "r²SCAN", "program": "dft", "energy_above_hull_meV_per_atom": 5}, "notes_on_the_results": {"notes": ["By their coarse meshes of k-points, the list's energies can be several meV off.", "The lowest orders that were compared lie within 1 meV per magnetic atom of each other, so in this method the crystal would order only below about 10 K, if at all, unless other pairs of spins couple more strongly.", "The magnetic order is undecided, since the lowest states are too close to rank with confidence. One of them has opposed spins and no net moment, and the values are for another.", "No state is clearly lower than this one, of those found from five collinear starts. The list's distances and energies, per Cm, are from rougher runs with fewer k-points, on the structure relaxed from parallel spins. With the full k-points, and relaxed only where that promised a gain, the best other state lies 0.4 meV per Cm lower. That is so slight that parallel spins are shown by convention. The gap depends on the order: in r²SCAN and on the same k-points, another state, with opposed spins and no net moment, has a gap that is 0.15 eV wider."]}}